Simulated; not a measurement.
{"material": "R-3c AlF₃(01-12) on Pnnm RuP₂(010)", "family": "junctions of semiconductors and insulators", "design": {"substrate": "RuP2", "film": "AlF3", "fit": 1}, "method": "One abrupt interface between two stoichiometric slabs in vacuum, at 0 K, with the film strained to the substrate. Indices are on the axes of each space group's standard setting. Each crystal was relaxed beforehand in r²SCAN+rVV10 in VASP. The learned potential PET-MAD ranked its faces and endings, and with D3 chose the arrangement, and but for magnetic metals and some other magnets set the film's thinning and inner displacements and each slab's far face, which DFT holds as they are. r²SCAN+rVV10 in our DFT code (PAW, 480 eV, dipole correction) relaxed up to 6 Å on each side of the interface, and the same atoms of each slab alone, for up to three pairs of endings. The values are those of the pair with the highest work of separation less the cost of its two cuts, which is the potential's less what the bare slabs gain in DFT. Band edges are those of the unstrained bulk crystals in HSE06, plus any spin–orbit shift from r²SCAN in VASP, lined up by the atoms' potentials in each slab's middle, and followed to the interface along any field there.", "check_against_measurements": {"summary": "The valence offsets were compared with published measurements on 103 pairs, whatever face was measured, and the conduction offsets on 40, many of them derived from measured gaps. They were 0.91 and 0.93 eV off (root mean square). Half of the valence offsets were within 0.38 eV, but 19 missed by over 1 eV, and the worst by 3.9 eV. Sorted afterwards, those with a face that is said to be made neutral by a partly filled plane, or with a warning of a field, did no better than predicting no change, and those with a gap of over 6 eV were about 1.2 eV off. The work and the dipole are unchecked. About a fifth of the library was added after this comparison: most of its magnets, ordered alloys and semimetals, every crystal of over 24 atoms, and those with Pr, Nd or a noble gas.", "properties": {"valence offset": {"bar": "missed, with a mean error in a change of 0.92 eV, against a bar of 0.35 and 1.76 for predicting no change", "least_change_taken_as_resolved": "0.95 eV"}, "conduction offset": {"bar": "missed, with a mean error in a change of 0.70 eV, against a bar of 0.35 and 1.42 for predicting no change", "least_change_taken_as_resolved": "0.95 eV"}}}, "known_limit": "Our DFT code often warns that a k-mesh, which is shifted off Γ, lacks the crystal's symmetry. For 107 bulk crystals with that warning, the HSE06 gaps were within 0.1 eV of VASP's. Its effect on the slabs is untested.", "warnings": ["Nothing tests how far the two crystals would react in time, or whether this interface could be grown. Other faces, endings or oxygen contents can give very different values."], "caution": "Some of these results are doubtful; see the notes after them.", "substrate": {"formula": "RuP2", "space_group": "Pnnm", "lattice_lengths_A": [5.105, 5.891, 2.889], "face": "(010)", "cells_in_the_ending": 1, "outer_planes_before_relaxing": "P, Ru at 0.7 Å, P at 1.5 Å, P at 2.9 Å", "on_the_relaxed_bare_face": "each element's outermost atom lies at a depth of 0.0 Å for P and 0.9 Å for Ru", "hse06_gap_eV": 1.05, "r2scan_rvv10_gap_without_spin_orbit_coupling_eV": 0.61, "spin_orbit_coupling_included": true, "bare_ionisation_energy_eV": 6.23, "bare_electron_affinity_eV": 5.18}, "film": {"formula": "AlF3", "space_group": "R-3c", "lattice_lengths_A": [4.795, 4.795, 12.48], "face": "(01-12)", "cells_in_the_ending": 1, "outer_planes_before_relaxing": "F, F₂ at 1.4 Å, Al₂ at 1.7 Å, F₂ at 2.1 Å (the cut goes through a plane of F₂, and leaves it partly filled, with F)", "on_the_relaxed_bare_face": "each element's outermost atom lies at a depth of 0.0 Å for F and 1.6 Å for Al", "note": "The lattice lengths are the unstrained crystal's, and the bare levels the strained film's.", "hse06_gap_eV": 10.75, "r2scan_rvv10_gap_without_spin_orbit_coupling_eV": 9.22, "spin_orbit_coupling_included": false, "bare_ionisation_energy_eV": 13.56, "bare_electron_affinity_eV": 2.81}, "fit": "3 cells of AlF₃(01-12) on 5 of RuP₂(010), with [01-1-1] along [100], in 73.7 Å² and 264 atoms; the film is strained by +2.2% and +0.4% in the plane and −0.1% along its normal", "values": {"valence_offset_eV": -5.94, "conduction_offset_eV": 3.76, "work_of_separation_J_per_m2": 0.88, "shortest_distance_across_A": 2.2, "interface_dipole_eV": 1.39, "alignment": "straddling (type I), with the lower conduction edge in RuP₂ and the higher valence edge in RuP₂"}, "standard_errors": {}, "definitions": {"valence_offset_eV": "The film's valence edge less the substrate's.", "conduction_offset_eV": "The film's conduction edge less the substrate's.", "work_of_separation_J_per_m2": "The energy to part the interface into two relaxed slabs, with the film still strained.", "shortest_distance_across_A": "The shortest distance between an atom of the substrate and one of the film.", "interface_dipole_eV": "How far joining raises the film's levels against the substrate's, from where a common vacuum level puts them."}, "search": ["the learned potential PET-MAD, with D3's dispersion, relaxed 32 placings, and has a work of separation of 0.95 J/m² for this one", "RuP₂ ends, before relaxing and in one cell of its face, in P, Ru at 0.7 Å, P at 1.5 Å, P at 2.9 Å", "AlF₃ ends, before relaxing and in one cell of its face, in F, F₂ at 1.4 Å, Al₂ at 1.7 Å, F₂ at 2.1 Å (the cut goes through a plane of F₂, and leaves it partly filled, with F)"], "other_endings": [], "bonding": "shortest distance across 2.20 Å (F–Ru, the film's atom first); contacts within 1.17 times their covalent radii and 0.7 Å of both atoms' shortest: F–Ru 4.1 per nm² at 2.20–2.31 Å", "structure": {"cell_A": [[0.0, 5.105, 0.0], [-14.445, 0.0, 0.0], [0.0, 0.0, 57.6]], "symbols": "P Ru P P Ru P P Ru P P Ru P P Ru P P Ru P P Ru P P Ru P P Ru P P Ru P P Ru P P Ru P P Ru P P Ru P P Ru P P Ru P P Ru P P Ru P P Ru P P Ru P P Ru P P Ru P P Ru P P Ru P P Ru P P Ru P P Ru P P Ru P P Ru P P Ru P P Ru P P Ru P P Ru P P Ru P P Ru P P Ru P P Ru P P Ru P P Ru P P Ru P F F F Al Al F F F F F F Al Al F F F F F F Al Al F F F F F F Al Al F F F F F F Al Al F F F F F F Al Al F F F F F F Al Al F F F F F F Al Al F F F F F F Al Al F F F F F F Al Al F F F F F F Al Al F F F F F F Al Al F F F F F F Al Al F F F F F F Al Al F F F F F F Al Al F F F F F F Al Al F F F F F F Al Al F F F F F F Al Al F F F", "substrate_atoms": 120, "positions_from_the_learned_potential_A": [[-11.56, 4.3, 6.79], [-10.11, 2.59, 7.59], [-11.56, 0.86, 8.24], [-10.11, 3.39, 9.68], [-11.55, 0.0, 10.45], [-10.11, 1.72, 11.17], [-11.56, 4.28, 12.63], [-10.11, 2.55, 13.38], [-11.56, 0.83, 14.12], [-10.11, 3.38, 15.58], [-11.56, 0.0, 16.32], [-10.11, 1.72, 17.07], [-11.56, 4.28, 18.53], [-10.11, 2.55, 19.27], [-11.56, 0.83, 20.01], [-10.11, 3.38, 21.47], [-11.56, 0.0, 22.22], [-10.11, 1.72, 22.96], [-11.57, 4.28, 24.43], [-10.11, 2.56, 25.13], [-11.57, 0.83, 25.92], [-10.08, 3.42, 27.29], [-11.49, 0.05, 28.0], [-10.05, 1.79, 28.73], [-8.67, 4.3, 6.79], [-7.22, 2.59, 7.59], [-8.67, 0.86, 8.24], [-7.22, 3.39, 9.68], [-8.67, 0.0, 10.45], [-7.22, 1.72, 11.17], [-8.67, 4.28, 12.63], [-7.22, 2.55, 13.38], [-8.67, 0.83, 14.12], [-7.22, 3.38, 15.58], [-8.67, 0.0, 16.32], [-7.22, 1.72, 17.07], [-8.67, 4.28, 18.53], [-7.22, 2.55, 19.27], [-8.67, 0.83, 20.01], [-7.22, 3.38, 21.47], [-8.67, 0.0, 22.22], [-7.22, 1.72, 22.96], [-8.66, 4.26, 24.41], [-7.22, 2.54, 25.16], [-8.66, 0.83, 25.88], [-7.23, 3.39, 27.39], [-8.66, 0.06, 27.95], [-7.28, 1.75, 28.91], [-5.78, 4.3, 6.79], [-4.34, 2.59, 7.59], [-5.78, 0.86, 8.24], [-4.33, 3.39, 9.68], [-5.78, 0.0, 10.45], [-4.33, 1.72, 11.17], [-5.78, 4.28, 12.63], [-4.33, 2.55, 13.38], [-5.78, 0.83, 14.12], [-4.33, 3.38, 15.58], [-5.78, 0.0, 16.32], [-4.33, 1.72, 17.07], [-5.78, 4.28, 18.53], [-4.33, 2.55, 19.27], [-5.78, 0.83, 20.01], [-4.33, 3.38, 21.47], [-5.78, 0.0, 22.22], [-4.33, 1.72, 22.96], [-5.78, 4.28, 24.42], [-4.34, 2.56, 25.12], [-5.79, 0.84, 25.92], [-4.35, 3.43, 27.3], [-5.78, 0.06, 28.0], [-4.3, 1.78, 28.72], [-2.89, 4.3, 6.79], [-1.45, 2.59, 7.59], [-2.89, 0.86, 8.24], [-1.44, 3.39, 9.68], [-2.89, 0.0, 10.45], [-1.44, 1.72, 11.17], [-2.89, 4.28, 12.63], [-1.44, 2.55, 13.38], [-2.89, 0.83, 14.12], [-1.44, 3.38, 15.58], [-2.89, 0.0, 16.32], [-1.44, 1.72, 17.07], [-2.89, 4.28, 18.53], [-1.44, 2.55, 19.27], [-2.89, 0.83, 20.01], [-1.44, 3.38, 21.47], [-2.89, 0.0, 22.22], [-1.44, 1.72, 22.96], [-2.88, 4.26, 24.4], [-1.44, 2.55, 25.15], [-2.9, 0.84, 25.86], [-1.47, 3.41, 27.33], [-2.91, 0.06, 27.93], [-1.56, 1.79, 28.82], [-0.0, 4.3, 6.79], [-13.0, 2.59, 7.59], [-14.44, 0.86, 8.24], [-13.0, 3.39, 9.68], [-14.44, 0.0, 10.45], [-13.0, 1.72, 11.17], [0.0, 4.28, 12.63], [-13.0, 2.55, 13.38], [0.0, 0.83, 14.12], [-13.0, 3.38, 15.58], [0.0, 0.0, 16.32], [-13.0, 1.72, 17.07], [0.0, 4.28, 18.53], [-13.0, 2.55, 19.27], [0.0, 0.83, 20.01], [-13.0, 3.38, 21.47], [0.0, 0.0, 22.22], [-13.0, 1.72, 22.96], [-14.43, 4.29, 24.45], [-13.0, 2.55, 25.18], [-14.43, 0.84, 25.95], [-13.0, 3.4, 27.45], [-0.06, 0.07, 28.05], [-12.93, 1.72, 28.92], [-2.53, 2.92, 50.81], [-14.09, 3.96, 49.41], [-13.76, 1.35, 49.45], [-3.02, 2.82, 49.22], [-0.57, 0.25, 48.88], [-1.65, 1.64, 48.77], [-1.99, 4.31, 48.74], [-0.04, 0.2, 47.22], [-13.06, 2.75, 47.37], [-1.99, 1.18, 45.91], [-1.57, 3.75, 45.91], [-0.58, 0.11, 45.52], [-2.99, 2.67, 45.6], [-13.6, 4.15, 45.21], [-14.04, 1.6, 45.21], [-2.5, 2.57, 43.83], [-1.07, 0.01, 43.83], [-14.04, 3.52, 42.44], [-13.6, 0.98, 42.45], [-2.98, 2.47, 42.1], [-0.58, 5.01, 42.1], [-1.56, 1.39, 41.76], [-2.0, 3.95, 41.76], [-0.09, 4.92, 40.37], [-13.1, 2.36, 40.38], [-2.01, 0.77, 38.99], [-1.56, 3.33, 38.99], [-0.57, 4.82, 38.65], [-2.98, 2.26, 38.65], [-13.6, 3.74, 38.3], [-14.04, 1.2, 38.31], [-2.5, 2.16, 36.92], [-1.07, 4.71, 36.92], [-14.04, 3.15, 35.53], [-13.61, 0.6, 35.52], [-2.98, 2.08, 35.22], [-0.58, 4.63, 35.2], [-1.58, 1.0, 34.85], [-2.0, 3.55, 34.85], [-0.16, 4.55, 33.46], [-13.07, 2.01, 33.48], [-1.99, 0.45, 31.92], [-1.53, 2.97, 31.99], [-0.52, 4.48, 31.71], [-12.63, 1.95, 31.74], [-13.5, 3.47, 31.5], [-14.04, 0.91, 31.49], [-0.75, 4.36, 30.0], [-7.35, 2.92, 50.81], [-4.46, 3.96, 49.41], [-4.13, 1.35, 49.45], [-7.83, 2.82, 49.22], [-5.39, 0.25, 48.88], [-6.47, 1.64, 48.77], [-6.81, 4.31, 48.74], [-4.86, 0.2, 47.22], [-3.43, 2.75, 47.37], [-6.8, 1.18, 45.91], [-6.38, 3.75, 45.91], [-5.39, 0.11, 45.52], [-7.8, 2.67, 45.6], [-3.97, 4.15, 45.21], [-4.41, 1.6, 45.21], [-7.31, 2.57, 43.83], [-5.88, 0.01, 43.83], [-4.41, 3.52, 42.44], [-3.97, 0.98, 42.45], [-7.8, 2.47, 42.1], [-5.39, 5.01, 42.1], [-6.38, 1.39, 41.76], [-6.82, 3.95, 41.76], [-4.9, 4.92, 40.37], [-3.47, 2.36, 40.38], [-6.82, 0.77, 38.99], [-6.37, 3.33, 38.99], [-5.39, 4.82, 38.65], [-7.8, 2.26, 38.65], [-3.97, 3.74, 38.3], [-4.41, 1.2, 38.31], [-7.31, 2.16, 36.92], [-5.88, 4.71, 36.92], [-4.4, 3.15, 35.52], [-3.99, 0.6, 35.51], [-7.8, 2.08, 35.18], [-5.4, 4.63, 35.19], [-6.39, 1.0, 34.83], [-6.81, 3.55, 34.84], [-4.95, 4.54, 33.43], [-3.43, 1.99, 33.47], [-6.78, 0.47, 31.94], [-6.37, 2.97, 31.98], [-5.37, 4.47, 31.68], [-2.97, 1.94, 31.77], [-3.89, 3.41, 31.4], [-4.34, 0.85, 31.42], [-5.77, 4.33, 30.01], [-12.16, 2.92, 50.81], [-9.27, 3.96, 49.41], [-8.94, 1.35, 49.45], [-12.65, 2.82, 49.22], [-10.2, 0.25, 48.88], [-11.28, 1.64, 48.77], [-11.62, 4.31, 48.74], [-9.67, 0.2, 47.22], [-8.25, 2.75, 47.37], [-11.62, 1.18, 45.91], [-11.2, 3.75, 45.91], [-10.21, 0.11, 45.52], [-12.62, 2.67, 45.6], [-8.78, 4.15, 45.21], [-9.22, 1.6, 45.21], [-12.13, 2.57, 43.83], [-10.7, 0.01, 43.83], [-9.23, 3.52, 42.44], [-8.78, 0.98, 42.45], [-12.61, 2.47, 42.1], [-10.21, 5.01, 42.1], [-11.19, 1.39, 41.76], [-11.63, 3.95, 41.76], [-9.72, 4.92, 40.37], [-8.29, 2.36, 40.38], [-11.64, 0.77, 38.99], [-11.19, 3.33, 38.99], [-10.2, 4.82, 38.65], [-12.61, 2.26, 38.65], [-8.78, 3.74, 38.3], [-9.22, 1.2, 38.31], [-12.13, 2.16, 36.92], [-10.7, 4.71, 36.92], [-9.21, 3.15, 35.49], [-8.8, 0.6, 35.49], [-12.61, 2.08, 35.21], [-10.22, 4.63, 35.18], [-11.2, 1.0, 34.84], [-11.63, 3.56, 34.84], [-9.78, 4.54, 33.4], [-8.25, 2.0, 33.41], [-11.63, 0.48, 32.0], [-11.15, 2.92, 32.01], [-10.24, 4.46, 31.66], [-7.8, 1.93, 31.66], [-8.78, 3.4, 31.3], [-9.17, 0.81, 31.36], [-10.86, 4.37, 30.03]], "relaxed_positions_A": [[-11.56, 4.3, 6.79], [-10.11, 2.59, 7.59], [-11.56, 0.86, 8.24], [-10.11, 3.39, 9.68], [-11.55, 0.0, 10.45], [-10.11, 1.72, 11.17], [-11.56, 4.28, 12.63], [-10.11, 2.55, 13.38], [-11.56, 0.83, 14.12], [-10.11, 3.38, 15.58], [-11.56, 0.0, 16.32], [-10.11, 1.72, 17.07], [-11.56, 4.28, 18.53], [-10.11, 2.55, 19.27], [-11.56, 0.83, 20.01], [-10.11, 3.38, 21.47], [-11.56, 0.0, 22.22], [-10.11, 1.72, 22.96], [-11.56, 4.26, 24.42], [-10.11, 2.55, 25.13], [-11.57, 0.82, 25.91], [-10.1, 3.39, 27.3], [-11.51, 0.05, 27.99], [-10.09, 1.79, 28.8], [-8.67, 4.3, 6.79], [-7.22, 2.59, 7.59], [-8.67, 0.86, 8.24], [-7.22, 3.39, 9.68], [-8.67, 0.0, 10.45], [-7.22, 1.72, 11.17], [-8.67, 4.28, 12.63], [-7.22, 2.55, 13.38], [-8.67, 0.83, 14.12], [-7.22, 3.38, 15.58], [-8.67, 0.0, 16.32], [-7.22, 1.72, 17.07], [-8.67, 4.28, 18.53], [-7.22, 2.55, 19.27], [-8.67, 0.83, 20.01], [-7.22, 3.38, 21.47], [-8.67, 0.0, 22.22], [-7.22, 1.72, 22.96], [-8.66, 4.26, 24.41], [-7.22, 2.54, 25.17], [-8.66, 0.83, 25.89], [-7.23, 3.39, 27.41], [-8.67, 0.06, 27.97], [-7.26, 1.73, 28.93], [-5.78, 4.3, 6.79], [-4.34, 2.59, 7.59], [-5.78, 0.86, 8.24], [-4.33, 3.39, 9.68], [-5.78, 0.0, 10.45], [-4.33, 1.72, 11.17], [-5.78, 4.28, 12.63], [-4.33, 2.55, 13.38], [-5.78, 0.83, 14.12], [-4.33, 3.38, 15.58], [-5.78, 0.0, 16.32], [-4.33, 1.72, 17.07], [-5.78, 4.28, 18.53], [-4.33, 2.55, 19.27], [-5.78, 0.83, 20.01], [-4.33, 3.38, 21.47], [-5.78, 0.0, 22.22], [-4.33, 1.72, 22.96], [-5.79, 4.27, 24.42], [-4.34, 2.56, 25.13], [-5.78, 0.83, 25.92], [-4.35, 3.4, 27.31], [-5.78, 0.07, 28.0], [-4.3, 1.78, 28.79], [-2.89, 4.3, 6.79], [-1.45, 2.59, 7.59], [-2.89, 0.86, 8.24], [-1.44, 3.39, 9.68], [-2.89, 0.0, 10.45], [-1.44, 1.72, 11.17], [-2.89, 4.28, 12.63], [-1.44, 2.55, 13.38], [-2.89, 0.83, 14.12], [-1.44, 3.38, 15.58], [-2.89, 0.0, 16.32], [-1.44, 1.72, 17.07], [-2.89, 4.28, 18.53], [-1.44, 2.55, 19.27], [-2.89, 0.83, 20.01], [-1.44, 3.38, 21.47], [-2.89, 0.0, 22.22], [-1.44, 1.72, 22.96], [-2.88, 4.25, 24.4], [-1.44, 2.55, 25.16], [-2.89, 0.83, 25.87], [-1.46, 3.39, 27.36], [-2.91, 0.05, 27.93], [-1.54, 1.77, 28.87], [-0.0, 4.3, 6.79], [-13.0, 2.59, 7.59], [-14.44, 0.86, 8.24], [-13.0, 3.39, 9.68], [-14.44, 0.0, 10.45], [-13.0, 1.72, 11.17], [0.0, 4.28, 12.63], [-13.0, 2.55, 13.38], [0.0, 0.83, 14.12], [-13.0, 3.38, 15.58], [0.0, 0.0, 16.32], [-13.0, 1.72, 17.07], [0.0, 4.28, 18.53], [-13.0, 2.55, 19.27], [0.0, 0.83, 20.01], [-13.0, 3.38, 21.47], [0.0, 0.0, 22.22], [-13.0, 1.72, 22.96], [-14.44, 4.27, 24.44], [-13.0, 2.55, 25.18], [-14.43, 0.84, 25.96], [-13.0, 3.39, 27.43], [-0.04, 0.08, 28.05], [-12.91, 1.73, 28.93], [-2.51, 2.9, 50.84], [-14.07, 3.94, 49.44], [-13.74, 1.33, 49.48], [-3.0, 2.8, 49.25], [-0.55, 0.23, 48.9], [-1.64, 1.62, 48.8], [-1.97, 4.29, 48.77], [-0.03, 0.18, 47.25], [-13.04, 2.73, 47.39], [-1.97, 1.17, 45.94], [-1.55, 3.73, 45.94], [-0.56, 0.09, 45.55], [-2.97, 2.65, 45.63], [-13.58, 4.13, 45.24], [-14.02, 1.58, 45.24], [-2.48, 2.55, 43.86], [-1.05, -0.01, 43.86], [-14.03, 3.5, 42.47], [-13.58, 0.96, 42.47], [-2.96, 2.45, 42.13], [-0.56, 4.99, 42.13], [-1.55, 1.37, 41.78], [-1.98, 3.93, 41.79], [-0.07, 4.9, 40.4], [-13.09, 2.34, 40.4], [-1.99, 0.75, 39.02], [-1.54, 3.31, 39.02], [-0.56, 4.8, 38.68], [-2.97, 2.24, 38.68], [-13.58, 3.72, 38.33], [-14.02, 1.18, 38.33], [-2.48, 2.14, 36.95], [-1.05, 4.69, 36.95], [-14.01, 3.14, 35.56], [-13.6, 0.58, 35.56], [-2.96, 2.06, 35.24], [-0.56, 4.61, 35.23], [-1.56, 0.98, 34.89], [-1.98, 3.53, 34.88], [-0.12, 4.53, 33.5], [-13.04, 2.0, 33.5], [-1.95, 0.45, 32.01], [-1.51, 2.97, 32.06], [-0.51, 4.47, 31.75], [-12.61, 1.94, 31.75], [-13.49, 3.45, 31.51], [-14.01, 0.88, 31.53], [-0.79, 4.37, 30.05], [-7.33, 2.9, 50.84], [-4.44, 3.94, 49.44], [-4.11, 1.33, 49.48], [-7.81, 2.8, 49.25], [-5.37, 0.23, 48.9], [-6.45, 1.62, 48.8], [-6.79, 4.29, 48.77], [-4.84, 0.18, 47.25], [-3.42, 2.73, 47.39], [-6.79, 1.17, 45.94], [-6.37, 3.73, 45.94], [-5.38, 0.09, 45.55], [-7.79, 2.65, 45.63], [-3.95, 4.13, 45.24], [-4.39, 1.58, 45.24], [-7.29, 2.55, 43.86], [-5.86, -0.01, 43.86], [-4.4, 3.5, 42.47], [-3.95, 0.96, 42.47], [-7.78, 2.45, 42.13], [-5.37, 4.99, 42.13], [-6.36, 1.37, 41.78], [-6.8, 3.93, 41.79], [-4.89, 4.9, 40.4], [-3.46, 2.34, 40.4], [-6.8, 0.75, 39.02], [-6.36, 3.31, 39.02], [-5.37, 4.8, 38.68], [-7.78, 2.24, 38.68], [-3.95, 3.72, 38.33], [-4.39, 1.18, 38.33], [-7.29, 2.14, 36.95], [-5.86, 4.69, 36.95], [-4.37, 3.14, 35.56], [-3.96, 0.58, 35.56], [-7.78, 2.06, 35.2], [-5.38, 4.61, 35.22], [-6.37, 0.98, 34.88], [-6.78, 3.53, 34.88], [-4.92, 4.51, 33.48], [-3.42, 1.99, 33.52], [-6.73, 0.47, 32.01], [-6.33, 2.97, 32.02], [-5.33, 4.45, 31.72], [-2.93, 1.93, 31.82], [-3.86, 3.39, 31.45], [-4.28, 0.82, 31.48], [-5.74, 4.35, 30.05], [-12.14, 2.9, 50.84], [-9.26, 3.94, 49.44], [-8.93, 1.33, 49.48], [-12.63, 2.8, 49.25], [-10.18, 0.23, 48.9], [-11.27, 1.62, 48.8], [-11.6, 4.29, 48.77], [-9.65, 0.18, 47.25], [-8.23, 2.73, 47.39], [-11.6, 1.17, 45.94], [-11.18, 3.73, 45.94], [-10.19, 0.09, 45.55], [-12.6, 2.65, 45.63], [-8.77, 4.13, 45.24], [-9.21, 1.58, 45.24], [-12.11, 2.55, 43.86], [-10.68, -0.01, 43.86], [-9.21, 3.5, 42.47], [-8.76, 0.96, 42.47], [-12.59, 2.45, 42.13], [-10.19, 4.99, 42.13], [-11.17, 1.37, 41.78], [-11.61, 3.93, 41.79], [-9.7, 4.9, 40.4], [-8.27, 2.34, 40.4], [-11.62, 0.75, 39.02], [-11.17, 3.31, 39.02], [-10.19, 4.8, 38.68], [-12.6, 2.24, 38.68], [-8.77, 3.72, 38.33], [-9.21, 1.18, 38.33], [-12.11, 2.14, 36.95], [-10.68, 4.69, 36.95], [-9.19, 3.14, 35.54], [-8.78, 0.59, 35.52], [-12.59, 2.06, 35.22], [-10.19, 4.61, 35.2], [-11.19, 0.98, 34.88], [-11.6, 3.54, 34.88], [-9.76, 4.53, 33.44], [-8.21, 1.99, 33.44], [-11.59, 0.49, 32.03], [-11.15, 2.93, 32.04], [-10.21, 4.45, 31.68], [-7.75, 1.92, 31.69], [-8.75, 3.37, 31.34], [-9.1, 0.77, 31.4], [-10.8, 4.39, 30.05]], "largest_force_eV_per_A": 0.125}, "notes_on_the_results": {"warnings": ["AlF₃'s bare levels, and so the dipole, are those of its partly filled plane, and may be far from a real surface's. So may the line-up, where the crystals hardly bond."]}, "run_times": ["structure search with the learned potential PET-MAD and D3 (264 atoms): 1,048 s on 16 vCPUs (AMD EPYC).", "r²SCAN+rVV10 potentials and edges of a bulk crystal in our DFT code, 2 runs (6 to 8 atoms): 6 to 9 s each on 16 vCPUs (AMD EPYC).", "HSE06 band edges of a bulk crystal in our DFT code, 2 runs (6 to 8 atoms): 5 to 10 s each on 16 vCPUs (AMD EPYC, Intel Xeon).", "r²SCAN+rVV10 relaxation of a slab in our DFT code, 3 runs (120 to 264 atoms): 192 to 1,997 s each on 16 vCPUs (Intel Xeon).", "r²SCAN+rVV10 single point of a slab in our DFT code, 3 runs (120 to 264 atoms): 97 to 345 s each on 16 vCPUs (Intel Xeon)."]}